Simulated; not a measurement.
{"formula": "Mn3Al9Ge", "space_group": "P6_3/mmc", "property": "plasma frequency and Fermi velocity", "method": {"name": "r²SCAN", "program": "The DFT code and BoltzTraP2 26.3.1", "known_error": "In our tests on 28 metals, its plasma frequencies missed the measured ones by 13% in the median and were mostly too high, most of all in the magnets Fe and FeSn, at 1.7 and 2.6 times the measured."}, "notes": ["BoltzTraP2 interpolated the bands from 1938 irreducible k-points. The sums over the Fermi surface are at 300 K, without spin–orbit coupling. The plasma frequency is Drude's, unscreened. All electrons are taken to have one mean free path λ, which isn't calculated. Correlations that make electrons heavier are left out.", "These are the figures of the magnetic order that is given, and can change much with that order.", "The remaining notes are on the crystal's structure and ground state.", "r²SCAN can give a metal moments that are too large, or that the real one lacks, and can choose the wrong order."], "caution": "The crystal's structure or ground state is in some doubt; see the notes after the results.", "structure": {"cell": {"a": 7.532, "c": 7.771}, "sites": [["Mn", "6h", 0.1186, 0.2372, 0.25], ["Al", "6h", 0.4587, 0.9174, 0.25], ["Al", "12k", 0.2051, 0.4102, 0.562], ["Ge", "2a", 0, 0, 0]], "relaxed_in": "r²SCAN", "starting_structure": "a guess, made by putting other elements into another crystal's structure, and relaxing or resizing it with learned potentials"}, "values": {"plasma_frequency_eV": 2.28, "rms_fermi_velocity_1e5_m_per_s": 2.39, "resistivity_times_mean_free_path_1e-16_ohm_m2": 25.0, "lowest_plasma_frequency_eV": 2.18, "highest_plasma_frequency_eV": 2.33, "resistivity_times_mean_free_path_along_best_axis_1e-16_ohm_m2": 24.5, "resistivity_times_mean_free_path_along_worst_axis_1e-16_ohm_m2": 26.0}, "ground_state": {"method": "r²SCAN", "program": "dft", "energy_above_hull_meV_per_atom": 33, "magnetic_order": "antiferromagnetic", "kind_of_order_is_decided_in_this_method": false}, "notes_on_the_results": {"notes": ["The plasma frequency is 2.33 eV in the ab plane and 2.18 along c, with a root mean square of 2.28. On their own k-mesh, these sums have 0.51 states per eV and atom at the Fermi level.", "The resistivity times λ is 24.5 × 10⁻¹⁶ Ω m² in the ab plane and 26.0 along c, with a harmonic mean of 25.0.", "The remaining notes are on the crystal's structure and ground state.", "The magnetic order is undecided, since the lowest states are too close to rank with confidence."]}, "run_times": {"this_property": ["r²SCAN single point with band energies, 15 runs (26 atoms, 7×7×7 k-mesh, spin-polarised): from 47 s (bands at 28 k-points) to 2.9 min (bands at 485 k-points) on 16 vCPUs (AMD EPYC), summing to 30 min.", "BoltzTraP2, band interpolation and Boltzmann transport, 6 runs (26 atoms, 22 bands): from 4 s (28 irreducible k-points) to 53 s (1,938 irreducible k-points) on 4 vCPUs (AMD EPYC), summing to 85 s.", "Together these used 8.2 vCPU-hours."]}}